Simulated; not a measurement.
{"formula": "RhPdGe", "space_group": "Pnma", "property": "orbital make-up of the electronic states", "method": {"name": "r²SCAN, with Löwdin's projections of the states", "program": "our DFT code", "known_error": "In our tests on 61 crystals, our DFT code and VASP agreed within 0.05 eV on a centre and 1 point on a share nine times in ten, but another choice of orbitals often changes a share by 10 to 60% of itself, and typically moves a centre by 0.1 eV, or by 0.3 for an early metal's d and 0.7 for a metal's p."}, "notes": ["Our DFT code projects the states on free atoms' orbitals, made orthogonal by Löwdin's method, and our own script averages over energy, so counts and shares are approximate.", "A shell's centre is the mean energy of the middle 80% of its filled states, over all its element's atoms, and its marks are the means around their 10% and 90% points. Its count includes its share of the bonds, so a formally empty shell has one too.", "Energies are from the Fermi level, and states are counted down to −12 eV, or −17 for Ge 4s and Ge 4p. A shell may have gaps between its marks, so its centre is a mean and needn't be a level. Weight in a distant band can pull a mark far out, and the centre too.", "Densities of states are of both spins, and are converged to about 5%, except beside narrow peaks and in dips. Those at the Fermi level are averaged over about 0.1 eV, so beside a steep edge they take in its tail.", "The rest of the states lies in shells that aren't named, such as most elements' outer s, or in no orbital, as between the atoms. Most metals' empty p shells aren't projected on, so their neighbours' counts and shares take in part of that weight."], "values": {"filled_shells": {"Rh 4d": {"electrons_per_atom": 8.4, "centre_eV": -2.62, "lower_mark_eV": -5.1, "upper_mark_eV": -0.8}, "Pd 4d": {"electrons_per_atom": 9.3, "centre_eV": -3.08, "lower_mark_eV": -5.1, "upper_mark_eV": -1.3}, "Ge 4s": {"electrons_per_atom": 1.4, "centre_eV": -9.6, "lower_mark_eV": -10.6, "upper_mark_eV": -4.4}, "Ge 4p": {"electrons_per_atom": 2.6, "centre_eV": -4.31, "lower_mark_eV": -6.0, "upper_mark_eV": -1.3}}, "states_at_the_fermi_level_per_eV_per_atom": 0.47, "mean_states_per_eV_per_atom_in_ranges_from_the_fermi_level": {"−1.5 to 0 eV": 0.89, "−0.3 to 0 eV": 0.55, "0 to 0.3 eV": 0.43, "0 to 1.5 eV": 0.3}, "shares_at_the_fermi_level_percent": {"Rh 4d": 47, "Ge 4p": 22, "Pd 4d": 20, "Ge 4s": 3, "the rest": 7}, "states_at_the_fermi_level_per_eV_per_atom_of_its_element": {"Rh 4d": 0.65, "Pd 4d": 0.28, "Ge 4s": 0.046, "Ge 4p": 0.32}}, "structure": {"cell": {"a": 5.972, "b": 3.961, "c": 7.42}, "sites": [["Rh", "4c", 0.1547, 0.25, 0.0678], ["Pd", "4c", 0.0344, 0.25, 0.6809], ["Ge", "4c", 0.2509, 0.25, 0.3838]], "relaxed_in": "r²SCAN", "starting_structure": "a guess, made by putting other elements into another crystal's structure, and relaxing or resizing it with learned potentials"}, "ground_state": {"method": "r²SCAN", "program": "our DFT code", "energy_above_hull_meV_per_atom": 0, "magnetic_order": "none"}, "notes_on_the_results": {"notes": ["Within 1.5 eV of the Fermi level the density of states, per eV and atom and averaged over about 0.1 eV, is highest (1.52) at the lower end of that range. Within 1.5 eV of the Fermi level it is lowest (0.22) at +0.90 eV."]}, "run_times": {"this_property": ["Our DFT code, r²SCAN single point with density of states (12 atoms, 270 k-points, 1,683-point k-mesh for the density of states): 32 s on 16 vCPUs (AMD EPYC)."]}}